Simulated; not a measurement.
{"formula": "Ra2LuTaO6", "space_group": "Fm-3m", "property": "Bader charges", "method": {"name": "r²SCAN, with Bader's analysis of the density", "program": "our DFT code", "known_error": "In our tests on over 100 crystals, our DFT code's and VASP's mean charges of an element differed by 0.01 e in the median, and by about 0.3 e at most, in perchlorates, where our DFT code's match a calculation with all the electrons."}, "notes": ["A Bader charge is not an oxidation state: in a salt it's usually smaller, and in an alloy it also counts how the atoms share the space.", "Our own script averages the atoms' charges, and gives any maximum of the density on a bond between two like atoms of a non-metal or metalloid to those atoms.", "The values leave out spin–orbit coupling.", "The remaining notes are on the crystal's structure and ground state.", "Nearly all the compounds of Ra from which the hull is built are copies of like elements' compounds, so a missing competing phase is likelier than usual.", "In a wide-gap oxide of Ti, V, Nb, Ta, Mo or W, the gap in r²SCAN is typically 0 to 15% below the measured edge of absorption, by our tests.", "With spin–orbit coupling a gap in r²SCAN is usually too narrow, so it needn't be nearer the real one than the gap without."], "structure": {"cell": {"a": 8.469}, "sites": [["Ra", "8c", 0.25, 0.25, 0.25], ["Lu", "4a", 0, 0, 0], ["Ta", "4b", 0.5, 0.5, 0.5], ["O", "24e", 0.263, 0, 0]], "relaxed_in": "r²SCAN", "starting_structure": "a guess, made by putting other elements into another crystal's structure, with its cell estimated from like compounds, by learned potentials and a fit to DFT's volumes"}, "values": {"mean_charges_e": {"Ra": 1.61, "Lu": 2.19, "Ta": 2.98, "O": -1.4}, "mean_basin_volumes_Å3": {"Ra": 24.8, "Lu": 11.6, "Ta": 9.0, "O": 13.6}}, "ground_state": {"method": "r²SCAN", "program": "our DFT code", "energy_above_hull_meV_per_atom": 0, "magnetic_order": "none"}, "run_times": {"this_property": ["Our DFT code, r²SCAN single point with Bader charges (10 atoms, 7×7×7 k-mesh): 18 s on 4 vCPUs (Intel Xeon)."]}}